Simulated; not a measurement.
{"property": "segregation of a dopant, solute or vacancy to a planar fault", "host": "AlN", "host_structure": "wurtzite", "fault": "inversion domain boundary of the type IDB* on (1 0 -1 0)", "guest": "Bi on a site of N, neutral", "series": ["Guests on sites of N at the inversion domain boundary of the type IDB* on (1 0 -1 0) in wurtzite AlN"], "definition": "A segregation energy is that of the cell with the guest at a site, less that with it at the reference, 9.0 Å from the fault's middle. A negative one means that the fault binds the guest. The two elements change places across the boundary, and one side is shifted by c/2, so that as built no like atoms bond. The record is for this charge alone, which needn't be the stable one.", "method": "r²SCAN, with plane waves and PAW, in a fixed periodic cell of 336 sites, in which the faults lie 19 Å apart and the guest 9.3 Å from its images. The learned potential PET-MAD, which knows no charge, relaxed 24 starts, with the guest or its neighbours pushed off each site. r²SCAN relaxed every atom, from each ideal site and from a form off it, shaken and without symmetry. The plane waves faded out smoothly about a cutoff of 510 eV, with Gaussian smearing of 0.01 eV, and energies are taken to zero width. The k-mesh was 2×2×1, shifted off Γ. The DFT code's search for lower electronic states ran on each final structure, and included magnetic ones. HSE06 and PBEsol repeated the main sites as single points on r²SCAN's structures, at 480 and 480 eV. The structures were scaled by 1.002 for PBEsol, which brings the pure host to that functional's own volume. There is no spin–orbit coupling, and no vibration or temperature. Neighbours are listed out to 2.30 Å, or to 1.22 times the nearest one's distance if that is more.", "known_errors": "No segregation energy has been checked against a measurement. Wider or longer cells moved ten guests' energies by 0.003 eV (3%) on average, and at most by 0.019. A search with about three times the starts, and harder shakes, changed one of 32 cases drawn at random by over 0.01 eV: an interstitial H, by 0.08. None of those guests had a lone pair.", "segregation_energy_on_the_site_nearest_the_fault's_middle_eV": {"r2SCAN": 0.186, "HSE06": 0.216, "PBEsol": 0.17}, "agreement": "The methods agree on the sign. They span 0.046, or 24% of their mean size.", "lowest_site_near_the_fault": {"height_ang": -3.6, "segregation_energy_eV": {"r2SCAN": -0.065, "HSE06": -0.062, "PBEsol": -0.057}}, "sites": [{"height_ang": -0.94, "segregation_energy_eV": {"r2SCAN": 0.186, "HSE06": 0.216, "PBEsol": 0.17}, "r2SCAN": {"without_the_guest": {"neighbours_ang": "2 Al at 1.871, 1 Al at 1.883, 1 Al at 1.921", "bader_charge_e": -2.5}, "neighbours_ang": "2 Al at 2.362, 1 Al at 2.368, 1 Al at 2.531, 1 Al at 2.800", "move_off_the_site_ang": 0.19, "bader_charge_e": -2.17, "gap_on_a_mesh_that_misses_the_band_edges_eV": 3.48}}, {"height_ang": -1.81, "segregation_energy_eV": {"r2SCAN": 0.038, "HSE06": 0.045, "PBEsol": 0.042}, "r2SCAN": {"without_the_guest": {"neighbours_ang": "2 Al at 1.874, 2 Al at 1.892", "bader_charge_e": -2.51}, "neighbours_ang": "2 Al at 2.378, 1 Al at 2.426, 1 Al at 2.453", "move_off_the_site_ang": 0.24, "bader_charge_e": -2.13, "gap_on_a_mesh_that_misses_the_band_edges_eV": 3.72}}, {"height_ang": -3.6, "segregation_energy_eV": {"r2SCAN": -0.065, "HSE06": -0.062, "PBEsol": -0.057}, "r2SCAN": {"without_the_guest": {"neighbours_ang": "2 Al at 1.887, 2 Al at 1.897", "bader_charge_e": -2.5}, "neighbours_ang": "2 Al at 2.389, 1 Al at 2.408, 1 Al at 2.451", "move_off_the_site_ang": 0.15, "bader_charge_e": -2.13, "gap_on_a_mesh_that_misses_the_band_edges_eV": 3.48}}, {"height_ang": -4.5, "segregation_energy_eV": {"r2SCAN": 0.001}, "r2SCAN": {"without_the_guest": {"neighbours_ang": "3 Al at 1.888, 1 Al at 1.901", "bader_charge_e": -2.5}, "neighbours_ang": "2 Al at 2.388, 1 Al at 2.395, 1 Al at 2.450", "move_off_the_site_ang": 0.17, "bader_charge_e": -2.13, "gap_on_a_mesh_that_misses_the_band_edges_eV": 3.5}}, {"height_ang": -7.19, "segregation_energy_eV": {"r2SCAN": 0.001}, "r2SCAN": {"without_the_guest": {"neighbours_ang": "3 Al at 1.888, 1 Al at 1.900", "bader_charge_e": -2.5}, "neighbours_ang": "2 Al at 2.388, 1 Al at 2.394, 1 Al at 2.450", "move_off_the_site_ang": 0.17, "bader_charge_e": -2.13, "gap_on_a_mesh_that_misses_the_band_edges_eV": 3.53}}, {"height_ang": 8.98, "role": "the reference", "stands_at_eV": 0.0, "r2SCAN": {"without_the_guest": {"neighbours_ang": "3 Al at 1.888, 1 Al at 1.900", "bader_charge_e": -2.5}, "neighbours_ang": "2 Al at 2.388, 1 Al at 2.394, 1 Al at 2.451", "move_off_the_site_ang": 0.17, "bader_charge_e": -2.13, "gap_on_a_mesh_that_misses_the_band_edges_eV": 3.52}}], "relaxation_volume_at_the_reference_from_the_cell's_pressure_r2SCAN_ang3": 25.9, "clean_fault_r2SCAN": {"energy_mJ_per_m2": 245, "expansion_along_the_normal_ang": 0.029, "volume_for_each_site_ang3": 10.42}, "perfect_crystal_r2SCAN": {"space_group": "P6_3mc (186)", "unstrained_cell_to_which_the_indices_refer": {"a_ang": 3.107, "b_ang": 3.107, "c_ang": 4.979, "alpha": 90.0, "beta": 90.0, "gamma": 120.0}, "bulk_modulus_at_fixed_shape_and_sites_GPa": 211, "unstrained_gap_eV": 4.91}, "structures_r2SCAN": {"about": "The atoms are those nearest the guest, in Å from it, with z along the fault's normal.", "cell_ang": [[9.321, 0.0, 0.0], [0.0, 9.958, 0.0], [0.0, 0.0, 37.73]], "at_a_height_of_-0.94_ang": ["Bi 0.000 0.000 0.000", "Al -1.928 -0.616 -1.219", "Al 1.928 -0.616 -1.219", "Al 0.000 0.509 2.313", "Al 0.000 2.531 0.002", "Al 0.000 -2.798 -0.103", "N 0.000 2.394 1.944", "N -1.651 -2.481 -1.074", "N 1.651 -2.481 -1.074", "N 3.184 0.165 -0.098", "N -3.184 0.165 -0.098", "N -1.607 -0.266 2.849", "N 1.607 -0.267 2.849", "N -1.628 0.140 -2.895", "N 1.629 0.140 -2.895", "N -1.594 2.763 -0.984", "N 1.594 2.764 -0.984", "N 0.000 -2.813 1.819"], "at_the_reference": ["Bi 0.000 0.000 0.000", "Al 1.872 0.920 1.163", "Al -1.872 0.920 1.163", "Al 0.000 0.924 -2.209", "Al 0.000 -2.450 0.035", "N 0.000 -2.511 -1.870", "Al 0.000 3.149 0.034", "N 1.631 -2.512 1.001", "N -1.631 -2.512 1.001", "N 3.181 0.163 0.060", "N -3.181 0.163 0.060", "N 1.603 0.168 -2.817", "N -1.603 0.168 -2.817", "N 1.629 0.165 2.861", "N -1.629 0.165 2.861", "N 0.000 2.788 -1.869", "N 1.623 2.786 1.002", "N -1.623 2.786 1.002"]}, "run_times": ["r²SCAN relaxation of the perfect crystal, in the DFT code (4 atoms): 10 s on 8 vCPUs (AMD EPYC).", "a search of a boundary's structures on the learned potential PET-MAD (56 atoms): 50 s on 16 vCPUs (AMD EPYC).", "r²SCAN relaxation of a fault, with single points of it and of the perfect crystal, in the DFT code (56 atoms): 285 s on 16 vCPUs (AMD EPYC).", "a search of a guest's sites and forms on the learned potential PET-MAD (336 atoms): 490 s on 16 vCPUs (AMD EPYC).", "r²SCAN runs of the wide cell without a guest, in the DFT code, 2 runs (336 atoms): 29 to 100 s each on 16 vCPUs (AMD EPYC, Intel Xeon).", "r²SCAN relaxation and single point of a guest at one site, in the DFT code, 12 runs (336 atoms): 352 to 804 s each on 16 vCPUs (AMD EPYC, Intel Xeon).", "HSE06 single points on r²SCAN's structures, in the DFT code (336 atoms): 3,261 s on 32 vCPUs (AMD EPYC 9755).", "PBEsol search for the perfect crystal's volume, in the DFT code (4 atoms): 4 s on 8 vCPUs (AMD EPYC).", "PBEsol single points on r²SCAN's structures, in the DFT code, 4 runs (336 atoms): 96 to 389 s each on 16 vCPUs (AMD EPYC, AMD EPYC 9755)."]}